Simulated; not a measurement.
{"formula": "Ba4Ta2WO12", "space_group": "R3m", "property": "lattice thermal conductivity", "of": {"temperature_K": 300}, "method": {"name": "the phonons' Boltzmann equation with three-phonon, four-phonon and isotope scattering, and wave-like tunnelling between branches, on forces from r²SCAN", "program": "The DFT code, phono3py 4.13 and FourPhonon 1.3, with our own scripts for the force constants", "known_error": "In our test of r²SCAN near 300 K on 44 crystals that are bonded in three dimensions, it lay typically 13% above single crystals' measured values and 50% above polycrystals', and one in ten was off by a factor of 2."}, "notes": ["The crystal is taken as perfectly ordered, and any mixing of its elements on one kind of site, as in a solid solution, would usually lower the conductivity, and greatly if their masses differ widely.", "The conductivity is a mean over directions, for the perfect lattice as it is at 0 K, whether or not that survives to this temperature.", "The force constants were fitted to the forces in 74 randomly displaced supercells, with Born charges found by perturbation theory with r²SCAN.", "The strongest bonds set the cubic forces' share, which says little of a loosely held atom.", "The carriers' medians are weighted by the heat that each mode carries, and that of the free path needn't be the product of the other two. These medians follow whichever modes still carry the heat, so more scattering can raise them.", "Branches are counted from the lowest at each wavevector.", "The phonons' mesh has 441 wavevectors, and a listed mode's share of the heat is that of all its equivalent wavevectors together. The modes nearest Γ also stand for the longer waves that the mesh misses, so their shares, and those of the lowest frequencies, depend on the mesh.", "Tunnelling between branches is in the conductivity, and is left out of the shares of the heat and of the medians.", "An element's sites are numbered in the order in which the structure lists them.", "Wavevectors q are in the reciprocal axes of the conventional cell.", "The values leave out spin–orbit coupling.", "The remaining notes are on the crystal's structure and ground state.", "In a wide-gap oxide of Ti, V, Nb, Ta, Mo or W, the gap in r²SCAN is typically 0 to 15% below the measured edge of absorption, by our tests.", "With spin–orbit coupling a gap in r²SCAN is usually too narrow, so it needn't be nearer the real one than the gap without."], "values": {"conductivity_W_per_m_K": 3.0, "conductivity_by_axis_W_per_m_K": {"a": 3.4, "b": 3.4, "c": 2.0}, "isotopically_pure_conductivity_W_per_m_K": 3.0, "conductivity_in_100_nm_grains_W_per_m_K": 2.4, "conductivity_by_axis_within_one_100_nm_grain_W_per_m_K": {"a": 2.8, "b": 2.8, "c": 1.5}, "frequency_below_which_heat_is_carried_in_100_nm_grains_cm-1": {"50%": 66, "90%": 319}, "percent_of_heat_by_the_lowest_three_branches_in_100_nm_grains": 50, "lattice_thermal_diffusivity_mm2_per_s": 1.3, "isochoric_heat_capacity_MJ_per_m3_K": 2.33, "heat_carriers": {"median_free_path_nm": 16, "median_speed_km_per_s": 2.5, "median_lifetime_ps": 6.7, "percent_of_heat_capacity_that_carries_half_the_heat": 0.92}, "frequency_below_which_heat_is_carried_cm-1": {"50%": 56, "90%": 296}, "percent_of_heat_by_frequency_cm-1": {"0 to 50": 32, "50 to 100": 39, "100 to 150": 9, "150 to 200": 5, "200 to 250": 2, "250 to 300": 3, "300 to 350": 4, "350 to 400": 3, "over 400": 2}, "percent_of_heat_by_branch": {"1": 17, "2": 19, "3": 24, "4": 3, "5": 3, "6": 2, "7 to 57": 32}, "modes_that_carry_the_most_heat": [{"branch": 3, "at": "q = (1/7, 0, 0)", "equivalent_wavevectors": 6, "frequency_cm-1": 52, "speed_km_per_s": 5.1, "lifetime_ps": 12, "percent_of_heat": 5.7}, {"branch": 3, "at": "q = (1/7, 0, 1/3)", "equivalent_wavevectors": 6, "frequency_cm-1": 56, "speed_km_per_s": 5.1, "lifetime_ps": 11, "percent_of_heat": 4.5}, {"branch": 3, "at": "q = (0, 0, 1/3)", "equivalent_wavevectors": 2, "frequency_cm-1": 19, "speed_km_per_s": 4.7, "lifetime_ps": 86, "percent_of_heat": 3.9}, {"branch": 3, "at": "q = (0, 1/7, 1/3)", "equivalent_wavevectors": 6, "frequency_cm-1": 52, "speed_km_per_s": 4.8, "lifetime_ps": 9.5, "percent_of_heat": 3.5}, {"branch": 2, "at": "q = (1/7, 0, 0)", "equivalent_wavevectors": 6, "frequency_cm-1": 29, "speed_km_per_s": 2.8, "lifetime_ps": 17, "percent_of_heat": 2.4}, {"branch": 1, "at": "q = (1/7, 0, 0)", "equivalent_wavevectors": 6, "frequency_cm-1": 26, "speed_km_per_s": 2.9, "lifetime_ps": 15, "percent_of_heat": 2.4}, {"branch": 1, "at": "q = (0, 1/7, 1/3)", "equivalent_wavevectors": 6, "frequency_cm-1": 30, "speed_km_per_s": 2.9, "lifetime_ps": 18, "percent_of_heat": 2.3}, {"branch": 2, "at": "q = (0, 1/7, 1/3)", "equivalent_wavevectors": 6, "frequency_cm-1": 33, "speed_km_per_s": 3.0, "lifetime_ps": 17, "percent_of_heat": 2.3}], "heat_capacity_weighted_anharmonic_linewidth_percent_of_frequency": 2.4, "cubic_forces_at_classical_thermal_displacements_percent_of_harmonic": 16, "four_phonon_percent_of_heat_carrying_phonons_scattering": 7, "tunnelling_percent_of_conductivity": 17}, "structure": {"cell": {"a": 5.779, "c": 28.181}, "sites": [["Ba", "3a", 0, 0, 0], ["Ba", "3a", 0, 0, 0.1505], ["Ba", "3a", 0, 0, 0.4218], ["Ba", "3a", 0, 0, 0.5782], ["Ta", "3a", 0, 0, 0.2883], ["Ta", "3a", 0, 0, 0.7105], ["W", "3a", 0, 0, 0.8671], ["O", "9b", 0.1634, 0.8366, 0.7418], ["O", "9b", 0.1639, 0.8361, 0.3269], ["O", "9b", 0.1654, 0.8346, 0.9137], ["O", "9b", 0.1754, 0.8246, 0.5026]], "relaxed_in": "r²SCAN", "starting_structure": "a guess, made by putting other elements into another crystal's structure, and relaxing or resizing it with learned potentials"}, "ground_state": {"method": "r²SCAN", "program": "dft", "energy_above_hull_meV_per_atom": 0, "magnetic_order": "none"}, "notes_on_the_results": {"notes": ["The conductivity would be 7% higher without four-phonon scattering, and 1% lower in the relaxation-time approximation.", "Our own correction for the longest sound waves, which phono3py's mesh samples poorly, gives 9% of the conductivity.", "The grains' walls are taken to scatter every phonon. The conductivity in grains includes 0.50 W/(m K) of tunnelling, which was calculated again with the walls' scattering added to the modes' widths. The values by axis within one grain include tunnelling.", "Tunnelling isn't calculated again for the mean values without four-phonon scattering and with one isotope of each element, but is held at 0.50 W/(m K).", "By the fitted force constants, the lowest optical mode at Γ is 78 cm⁻¹, moving the atoms mostly perpendicular to c, with 74% of its kinetic energy on Ba (43% on Ba3 and 17% on Ba2), 14% on O and 11% on Ta; and the lowest mode of the waves that double the cell, at q = (0, 0, 3/2), is 40 cm⁻¹, moving the atoms mostly perpendicular to c, with 35% of its kinetic energy on Ba (17% on Ba4 and 15% on Ba1), 34% on Ta (21% on Ta1 and 12% on Ta2), 18% on O and 14% on W. Under 40 cm⁻¹ the fit can be off by tens of cm⁻¹, and can hide a weak instability. A mode can be low because its atoms are heavy, so these shares needn't show which atom is held most loosely.", "A separate calculation of its harmonic spectrum, by frozen waves, found no imaginary mode at its own wavevectors."]}, "run_times": {"this_property": ["Drawing of randomly displaced supercells: 2 s on 4 vCPUs (Intel Xeon).", "r²SCAN single point, 76 runs: from 8 s (57 atoms, 6 k-points) to 28 s (95 atoms, 2×2×2 k-mesh) on 16 vCPUs (AMD EPYC), summing to 19 min.", "r²SCAN single point, 2 runs (76 atoms, 3 k-points): 18 to 20 s each on 4 vCPUs (AMD EPYC).", "r²SCAN DFPT permittivity and Born charges with their ground state (19 atoms, 32 k-points, further k-points of its own for the field's response): 20 s on 16 vCPUs (AMD EPYC).", "phono3py and FourPhonon, phonon Boltzmann transport with three-phonon scattering and randomly sampled four-phonon processes, after a fit of force constants to given forces (19 atoms, 441 three-phonon q-points): 5.2 min on 16 vCPUs (AMD EPYC).", "Together these used 6.5 vCPU-hours."]}}